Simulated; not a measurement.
{"material": "I4₁/amd Mo₂N(101) on I-42m Zr₃GeO₈(101)", "family": "metals on semiconductors and insulators", "design": {"substrate": "Zr3GeO8", "film": "Mo2N", "fit": 1}, "method": "One abrupt interface between two stoichiometric slabs in vacuum, at 0 K, with the film strained to the substrate. Indices are on the axes of each space group's standard setting. Each crystal was relaxed beforehand in r²SCAN+rVV10 in VASP. The learned potential PET-MAD ranked its faces and endings, and with D3 chose the arrangement, and but for magnetic metals and some other magnets set the film's thinning and inner displacements and each slab's far face, which DFT holds as they are. r²SCAN+rVV10 in our DFT code (PAW, 480 eV, dipole correction) relaxed up to 6 Å on each side of the interface, and the same atoms of each slab alone, for up to three pairs of endings. The values are those of the pair with the highest work of separation less the cost of its two cuts, which is the potential's less what the bare slabs gain in DFT. Band edges are those of the unstrained bulk crystals in HSE06, plus any spin–orbit shift from r²SCAN in VASP, lined up by the atoms' potentials in each slab's middle, and followed to the interface along any field there.", "check_against_measurements": {"summary": "The barriers were compared with published measurements on 249 pairs, whatever face was measured and with a pair's two barriers related by its measured gap, and were 0.45 eV off for electrons and 0.53 for holes (root mean square), with the largest misses on wide gaps. Their differences between two substrates under one metal beat predicting none, though for electrons only narrowly without the gaps of over 5 eV, but those between two metals on one substrate didn't: they were 0.44 eV off against 0.38, though 70% of those measured at 0.2 eV or more had the right sign. The works were compared with those of 62 pairs, mostly from liquid drops on ceramics or glass and then raised by 28% (the median by which the solid metals' calculated surface energies exceed their liquids' measured surface tensions), and were 0.76 J/m² too high on average, most of all on nitrides, SiC and diamond, and their differences were worse than predicting none (1.04 against 0.54 J/m²). The dipole is unchecked. Where two metals' barriers were calculated to differ by 0.65 eV or more, the measured difference was typically a third of that, so a ranking of metals is the calculation's, and may not hold in real contacts. The 25 electron barriers that were calculated at 0.6 eV or less, with 1.5 eV or more for holes, were 0.5 eV too low on average. About a fifth of the library was added after this comparison: most of its magnets, ordered alloys and semimetals, every crystal of over 24 atoms, and those with Pr, Nd or a noble gas. Eleven electron barriers with those metals, seven of them Cr's, were then 0.77 eV off, or 0.43 without Cr on BN, which was 2.2 eV too low. Three more were stopped unfinished.", "properties": {"electron barrier": {"bar": "missed, with an error in a change of substrate of 0.63 eV, against a bar of 0.40 and 1.31 for predicting no change", "least_change_taken_as_resolved": "0.65 eV"}, "hole barrier": {"bar": "missed, with an error in a change of substrate of 0.80 eV, against a bar of 0.40 and 1.71 for predicting no change", "least_change_taken_as_resolved": "0.8 eV"}}, "failed": {"a barrier's change between two metals on one substrate": "an error of 0.44 eV, against a bar of 0.40 and 0.38 for predicting no change", "work of separation": "an error in a change of 1.04 J/m², against a bar of 0.45 and 0.54 for predicting no change"}}, "known_limit": "Against measurements of liquid metals on crystals with a gap, this method's works of separation did worse than predicting no change. They are those of ideal, clean faces, and can be many times the measured ones, above all on diamond, SiC and nitrides. Our DFT code often warns that a k-mesh, which is shifted off Γ, lacks the crystal's symmetry. For 107 bulk crystals with that warning, the HSE06 gaps were within 0.1 eV of VASP's. Its effect on the slabs is untested.", "warnings": ["Nothing tests how far the two crystals would react in time, or whether this interface could be grown. Other faces, endings or oxygen contents can give very different values."], "caution": "Some of these results are doubtful; see the notes after them.", "substrate": {"formula": "Zr3GeO8", "space_group": "I-42m", "lattice_lengths_A": [5.009, 5.009, 10.454], "face": "(101)", "cells_in_the_ending": 1, "outer_planes_before_relaxing": "ZrO, O at 0.3 Å, ZrO at 1.2 Å, O₂ at 1.8 Å", "on_the_relaxed_bare_face": "each element's outermost atom lies at a depth of 0.0 Å for O, 0.6 Å for Zr and 2.7 Å for Ge", "hse06_gap_eV": 5.72, "r2scan_rvv10_gap_without_spin_orbit_coupling_eV": 4.58, "spin_orbit_coupling_included": true, "bare_ionisation_energy_eV": 7.44, "bare_electron_affinity_eV": 1.73}, "film": {"formula": "Mo2N", "space_group": "I4_1/amd", "lattice_lengths_A": [4.255, 4.255, 7.913], "face": "(101)", "cells_in_the_ending": 1, "outer_planes_before_relaxing": "Mo, Mo at 0.8 Å, MoN at 1.8 Å, MoN at 2.8 Å", "on_the_relaxed_bare_face": "each element's outermost atom lies at a depth of 0.0 Å for N and 0.0 Å for Mo", "note": "The lattice lengths are the unstrained crystal's, and the bare levels the strained film's.", "bare_work_function_eV": 3.73}, "fit": "3 cells of Mo₂N(101) on 2 of Zr₃GeO₈(101), with [11-1] along [010], in 58.1 Å² and 168 atoms; the film is strained by +2.8% and −1.5% in the plane and −0.9% along its normal", "values": {"electron_barrier_eV": 1.91, "hole_barrier_eV": 3.8, "work_of_separation_J_per_m2": 2.46, "shortest_distance_across_A": 1.95, "interface_dipole_eV": 0.08}, "standard_errors": {"work_of_separation_J_per_m2": 0.11, "electron_barrier_eV": 0.24, "hole_barrier_eV": 0.24, "interface_dipole_eV": 0.32, "shortest_distance_across_A": 0.01}, "definitions": {"electron_barrier_eV": "The substrate's conduction edge less the Fermi level.", "hole_barrier_eV": "The Fermi level less the substrate's valence edge.", "work_of_separation_J_per_m2": "The energy to part the interface into two relaxed slabs, with the film still strained.", "shortest_distance_across_A": "The shortest distance between an atom of the substrate and one of the film.", "interface_dipole_eV": "How far joining raises the film's levels against the substrate's, from where a common vacuum level puts them.", "standard_errors": "Rough allowances for tied endings, a field in a slab, charge in r²SCAN's bands or a semimetal's gap on the k-mesh. They aren't statistical, and leave out the method's own error."}, "search": ["the learned potential PET-MAD, with D3's dispersion, relaxed 108 placings of 9 pairs of endings, and has a work of separation of 2.62 J/m² for this one", "Zr₃GeO₈ ends, before relaxing and in one cell of its face, in ZrO, O at 0.3 Å, ZrO at 1.2 Å, O₂ at 1.8 Å", "Mo₂N ends, before relaxing and in one cell of its face, in Mo, Mo at 0.8 Å, MoN at 1.8 Å, MoN at 2.8 Å"], "other_endings": ["in the same DFT with Zr₃GeO₈ ending in O, ZrO at 0.6 Å, ZrO at 1.5 Å, O at 1.8 Å (the cut goes through a plane of O₂, and leaves it partly filled, with O), which ranks 0.19 J/m² behind: electron barrier 1.49 eV, hole barrier 4.22 eV, dipole +0.06 eV and work of separation 2.44 J/m², with a bare ionisation energy of 7.89 eV for Zr₃GeO₈ and Mo–O nearest across (its joined cell's furthest atom, of O, moved 0.73 Å; less sure, for a rearranged bare slab)", "in the same DFT with Zr₃GeO₈ ending in ZrO, O₂ at 0.8 Å, Ge at 1.4 Å, O₂ at 2.0 Å, which ranks 0.20 J/m² behind: electron barrier 1.44 eV, hole barrier 4.27 eV, dipole +0.72 eV and work of separation 2.24 J/m², with a bare ionisation energy of 7.28 eV for Zr₃GeO₈ and Mo–O nearest across (its joined cell's furthest atom, of Mo, moved 1.09 Å; less sure, for a rearranged bare slab)", "another pair of endings ties with the first, in this ranking or in the potential's alone, so its values could have come first"], "bonding": "shortest distance across 1.95 Å (Mo–O, the film's atom first); contacts within 1.17 times their covalent radii and 0.7 Å of both atoms' shortest: Mo–O 12.1 per nm² at 1.95–2.37 Å, N–Zr 1.7 per nm² at 2.31 Å, Mo–Zr 3.4 per nm² at 2.90–3.42 Å", "structure": {"cell_A": [[5.009, 0.0, 0.0], [0.0, 11.592, 0.0], [0.0, 0.0, 46.08]], "symbols": "O Zr O O Ge O O Zr O O Zr O O Zr O O Ge O O Zr O O Zr O O Zr O O Ge O O Zr O O Zr O O Zr O O Ge O O Zr O O Zr O O Zr O O Ge O O Zr O O Zr O O Zr O O Ge O O Zr O O Zr O O Zr O O Ge O O Zr O O Zr O O Zr O O Ge O O Zr O O Zr O Mo N N Mo Mo Mo Mo N N Mo Mo Mo Mo N N Mo Mo Mo Mo N N Mo Mo Mo Mo N N Mo Mo Mo Mo N N Mo Mo Mo Mo N N Mo Mo Mo Mo N N Mo Mo Mo Mo N N Mo Mo Mo Mo N N Mo Mo Mo Mo N N Mo Mo Mo Mo N N Mo Mo Mo", "substrate_atoms": 96, "positions_from_the_learned_potential_A": [[3.51, 4.93, 6.74], [2.34, 0.66, 7.33], [4.05, 1.69, 7.3], [1.6, 2.64, 7.51], [2.52, 4.11, 7.94], [1.15, 5.18, 8.46], [1.38, 0.51, 9.02], [4.9, 1.92, 9.08], [3.58, 3.72, 9.35], [0.99, 3.23, 10.24], [5.0, 5.12, 10.46], [3.56, 1.24, 10.48], [1.22, 0.78, 11.47], [2.47, 2.7, 11.55], [4.02, 4.03, 12.02], [1.44, 4.87, 12.12], [0.0, 0.39, 12.68], [3.94, 1.69, 13.23], [1.52, 2.54, 13.33], [0.0, 3.82, 13.8], [1.07, 0.0, 14.04], [0.99, 5.34, 14.76], [2.5, 1.47, 14.93], [3.49, 3.39, 15.1], [1.07, 2.93, 15.82], [2.5, 4.91, 16.06], [1.52, 0.39, 16.54], [3.94, 1.24, 16.63], [0.0, 2.55, 17.19], [3.94, 3.86, 17.75], [1.52, 4.7, 17.84], [2.5, 0.19, 18.32], [1.07, 2.17, 18.56], [3.48, 1.72, 19.33], [2.5, 3.66, 19.4], [3.5, 5.57, 19.67], [1.05, 5.15, 20.31], [0.01, 1.23, 20.53], [1.47, 2.58, 20.97], [3.88, 3.47, 21.26], [0.02, 4.77, 21.68], [1.52, 0.22, 22.14], [4.04, 1.12, 22.42], [2.51, 2.45, 22.67], [1.25, 4.31, 22.87], [3.11, 3.62, 24.43], [0.15, 11.54, 23.78], [1.04, 1.85, 23.94], [1.0, 10.72, 6.74], [4.84, 6.45, 7.33], [1.55, 7.49, 7.3], [4.11, 8.43, 7.51], [0.01, 9.9, 7.94], [3.66, 10.98, 8.46], [3.88, 6.3, 9.02], [2.39, 7.72, 9.08], [1.08, 9.52, 9.35], [3.49, 9.02, 10.24], [2.49, 10.92, 10.46], [1.06, 7.04, 10.48], [3.73, 6.58, 11.47], [4.97, 8.5, 11.55], [1.52, 9.82, 12.02], [3.94, 10.67, 12.12], [2.5, 6.18, 12.68], [1.44, 7.49, 13.23], [4.02, 8.34, 13.33], [2.5, 9.62, 13.8], [3.57, 5.8, 14.04], [3.49, 11.14, 14.76], [0.0, 7.26, 14.93], [0.99, 9.19, 15.1], [3.57, 8.73, 15.82], [0.0, 10.7, 16.06], [4.02, 6.19, 16.54], [1.44, 7.04, 16.63], [2.5, 8.35, 17.19], [1.44, 9.65, 17.75], [4.02, 10.5, 17.84], [0.0, 5.99, 18.32], [3.57, 7.96, 18.56], [0.99, 7.52, 19.3], [0.01, 9.4, 19.42], [0.99, 11.33, 19.6], [3.64, 10.87, 20.39], [2.49, 7.08, 20.61], [4.03, 8.33, 21.14], [1.44, 9.19, 21.18], [2.56, 10.43, 21.72], [3.95, 5.98, 22.38], [1.55, 6.94, 22.46], [0.01, 8.14, 22.95], [3.6, 10.12, 23.17], [1.08, 9.7, 23.88], [2.36, 5.66, 24.04], [3.52, 7.52, 24.43], [3.2, 1.19, 39.09], [2.36, 3.13, 39.34], [4.91, 1.96, 38.47], [3.98, 3.86, 38.31], [1.5, 2.73, 37.49], [3.88, 1.48, 36.58], [1.19, 0.24, 35.66], [0.58, 2.27, 35.58], [2.89, 1.05, 34.72], [2.29, 3.09, 34.65], [4.59, 1.84, 33.8], [2.04, 0.64, 32.78], [2.68, 3.26, 31.93], [3.75, 1.44, 31.89], [1.02, 0.18, 30.98], [0.42, 2.22, 30.93], [2.78, 0.99, 30.06], [3.36, 3.56, 29.17], [0.95, 2.5, 28.25], [1.81, 0.55, 28.33], [2.69, 3.14, 27.16], [3.55, 1.1, 27.2], [0.92, 0.13, 26.6], [1.37, 2.73, 25.64], [4.87, 8.92, 39.09], [4.03, 10.86, 39.34], [1.57, 9.69, 38.47], [0.64, 11.59, 38.31], [3.17, 10.45, 37.49], [0.54, 9.21, 36.58], [2.86, 7.97, 35.66], [2.25, 10.0, 35.58], [4.56, 8.78, 34.72], [3.96, 10.82, 34.65], [1.25, 9.57, 33.8], [3.71, 8.37, 32.78], [4.35, 10.99, 31.93], [0.41, 9.16, 31.89], [2.69, 7.91, 30.98], [2.09, 9.95, 30.93], [4.4, 8.74, 30.03], [0.02, 11.31, 29.14], [2.66, 10.2, 28.25], [3.39, 8.25, 28.19], [4.24, 11.05, 25.81], [0.01, 9.27, 27.19], [2.6, 7.83, 26.3], [2.54, 10.15, 25.3], [1.53, 5.06, 39.09], [0.69, 6.99, 39.34], [3.24, 5.82, 38.47], [2.31, 7.72, 38.31], [4.84, 6.59, 37.49], [2.21, 5.34, 36.58], [4.53, 4.1, 35.66], [3.92, 6.14, 35.58], [1.22, 4.92, 34.72], [0.62, 6.95, 34.65], [2.92, 5.71, 33.8], [0.37, 4.51, 32.78], [1.01, 7.13, 31.93], [2.08, 5.3, 31.89], [4.36, 4.05, 30.98], [3.76, 6.09, 30.93], [1.09, 4.88, 30.05], [1.73, 7.4, 29.17], [4.17, 6.28, 28.31], [5.01, 4.37, 28.19], [0.83, 7.22, 27.3], [1.78, 5.12, 27.32], [4.39, 4.15, 26.14], [4.91, 6.62, 25.67]], "relaxed_positions_A": [[3.51, 4.93, 6.74], [2.34, 0.66, 7.33], [4.05, 1.69, 7.3], [1.6, 2.64, 7.51], [2.52, 4.11, 7.94], [1.15, 5.18, 8.46], [1.38, 0.51, 9.02], [4.9, 1.92, 9.08], [3.58, 3.72, 9.35], [0.99, 3.23, 10.24], [5.0, 5.12, 10.46], [3.56, 1.24, 10.48], [1.22, 0.78, 11.47], [2.47, 2.7, 11.55], [4.02, 4.03, 12.02], [1.44, 4.87, 12.12], [0.0, 0.39, 12.68], [3.94, 1.69, 13.23], [1.52, 2.54, 13.33], [0.0, 3.82, 13.8], [1.07, 0.0, 14.04], [0.99, 5.34, 14.76], [2.5, 1.47, 14.93], [3.49, 3.39, 15.1], [1.07, 2.93, 15.82], [2.5, 4.91, 16.06], [1.52, 0.39, 16.54], [3.94, 1.24, 16.63], [0.0, 2.55, 17.19], [3.94, 3.86, 17.75], [1.52, 4.7, 17.84], [2.5, 0.19, 18.32], [1.07, 2.17, 18.56], [3.49, 1.7, 19.3], [2.49, 3.65, 19.43], [3.48, 5.57, 19.63], [1.03, 5.13, 20.28], [-0.01, 1.22, 20.59], [1.49, 2.55, 20.97], [3.9, 3.44, 21.22], [-0.01, 4.78, 21.66], [1.4, 0.15, 22.13], [3.94, 1.1, 22.43], [2.5, 2.51, 22.71], [1.22, 4.33, 22.83], [3.05, 3.64, 24.44], [0.07, 11.57, 23.83], [0.98, 1.87, 23.87], [1.0, 10.72, 6.74], [4.84, 6.45, 7.33], [1.55, 7.49, 7.3], [4.11, 8.43, 7.51], [0.01, 9.9, 7.94], [3.66, 10.98, 8.46], [3.88, 6.3, 9.02], [2.39, 7.72, 9.08], [1.08, 9.52, 9.35], [3.49, 9.02, 10.24], [2.49, 10.92, 10.46], [1.06, 7.04, 10.48], [3.73, 6.58, 11.47], [4.97, 8.5, 11.55], [1.52, 9.82, 12.02], [3.94, 10.67, 12.12], [2.5, 6.18, 12.68], [1.44, 7.49, 13.23], [4.02, 8.34, 13.33], [2.5, 9.62, 13.8], [3.57, 5.8, 14.04], [3.49, 11.14, 14.76], [0.0, 7.26, 14.93], [0.99, 9.19, 15.1], [3.57, 8.73, 15.82], [0.0, 10.7, 16.06], [4.02, 6.19, 16.54], [1.44, 7.04, 16.63], [2.5, 8.35, 17.19], [1.44, 9.65, 17.75], [4.02, 10.5, 17.84], [0.0, 5.99, 18.32], [3.57, 7.96, 18.56], [0.99, 7.5, 19.28], [0.01, 9.4, 19.46], [0.98, 11.34, 19.58], [3.63, 10.87, 20.4], [2.5, 7.09, 20.65], [4.06, 8.32, 21.14], [1.49, 9.17, 21.11], [2.53, 10.45, 21.73], [3.88, 5.97, 22.3], [1.53, 6.96, 22.46], [-0.03, 8.15, 23.0], [3.54, 10.09, 23.18], [1.03, 9.72, 23.86], [2.28, 5.68, 24.04], [3.52, 7.44, 24.44], [3.2, 1.15, 39.12], [2.36, 3.09, 39.37], [4.91, 1.92, 38.5], [3.98, 3.82, 38.34], [1.5, 2.68, 37.52], [3.88, 1.44, 36.6], [1.19, 0.2, 35.69], [0.58, 2.23, 35.61], [2.89, 1.01, 34.75], [2.29, 3.05, 34.67], [4.59, 1.8, 33.83], [2.04, 0.6, 32.81], [2.68, 3.22, 31.96], [3.75, 1.39, 31.91], [1.02, 0.14, 31.0], [0.42, 2.18, 30.96], [2.78, 0.95, 30.07], [3.35, 3.51, 29.2], [0.98, 2.48, 28.26], [1.8, 0.5, 28.34], [2.71, 3.15, 27.14], [3.49, 1.12, 27.23], [0.87, 0.09, 26.62], [1.36, 2.63, 25.63], [4.87, 8.88, 39.12], [4.03, 10.82, 39.37], [1.57, 9.65, 38.5], [0.65, 11.55, 38.34], [3.17, 10.41, 37.52], [0.54, 9.17, 36.6], [2.86, 7.93, 35.69], [2.25, 9.96, 35.61], [4.56, 8.74, 34.75], [3.96, 10.78, 34.67], [1.26, 9.53, 33.83], [3.71, 8.33, 32.81], [4.35, 10.95, 31.96], [0.41, 9.12, 31.91], [2.69, 7.87, 31.0], [2.09, 9.91, 30.96], [4.43, 8.68, 30.05], [0.01, 11.25, 29.18], [2.65, 10.17, 28.31], [3.4, 8.21, 28.2], [4.19, 10.96, 25.88], [0.06, 9.14, 27.27], [2.55, 7.86, 26.32], [2.5, 10.09, 25.3], [1.53, 5.02, 39.12], [0.69, 6.95, 39.37], [3.24, 5.78, 38.5], [2.31, 7.68, 38.34], [4.84, 6.55, 37.52], [2.21, 5.3, 36.6], [4.53, 4.06, 35.69], [3.92, 6.1, 35.61], [1.22, 4.88, 34.75], [0.62, 6.91, 34.67], [2.93, 5.67, 33.83], [0.37, 4.47, 32.81], [1.01, 7.09, 31.96], [2.08, 5.26, 31.91], [4.36, 4.01, 31.0], [3.76, 6.05, 30.96], [1.1, 4.84, 30.08], [1.72, 7.41, 29.2], [4.21, 6.23, 28.35], [4.99, 4.31, 28.19], [0.85, 7.11, 27.33], [1.76, 5.08, 27.37], [4.39, 4.11, 26.14], [4.94, 6.58, 25.65]], "largest_force_eV_per_A": 0.066}, "notes_on_the_results": {"warnings": ["The joined cell has rearranged, moving an atom of N in Mo₂N by 1.4 Å, and another search could end elsewhere.", "Alone, the slab of Mo₂N has rearranged, moving an atom of N by 2.0 Å. Its bare levels are that slab's, and the work is measured against it."]}, "run_times": ["structure search with the learned potential PET-MAD and D3 (168 atoms): 701 s on 16 vCPUs (AMD EPYC).", "r²SCAN+rVV10 potentials and edges of a bulk crystal in our DFT code (12 atoms): 9 s on 16 vCPUs (Intel Xeon).", "HSE06 band edges of a bulk crystal in our DFT code (12 atoms): 13 s on 16 vCPUs (AMD EPYC).", "r²SCAN+rVV10 relaxation of a slab in our DFT code, 7 runs (72 to 168 atoms): 96 to 1,173 s each on 16 vCPUs (AMD EPYC, Intel Xeon).", "r²SCAN+rVV10 single point of a slab in our DFT code, 3 runs (168 atoms): 150 to 386 s each on 60 vCPUs (AMD EPYC, Intel Xeon).", "r²SCAN+rVV10 single point of a slab in our DFT code, 4 runs (72 to 96 atoms): 134 to 255 s each on 16 vCPUs (Intel Xeon)."]}